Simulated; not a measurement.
{"material": "Fm-3m MgS(100) on R-3 Ba₂BiSbO₆(01-12)", "family": "junctions of semiconductors and insulators", "design": {"substrate": "Ba2BiSbO6", "film": "MgS", "fit": 1}, "method": "One abrupt interface between two stoichiometric slabs in vacuum, at 0 K, with the film strained to the substrate. Indices are on the axes of each space group's standard setting. Each crystal was relaxed beforehand in r²SCAN+rVV10 in VASP. The learned potential PET-MAD ranked its faces and endings, and with D3 chose the arrangement, and but for magnetic metals and some other magnets set the film's thinning and inner displacements and each slab's far face, which DFT holds as they are. r²SCAN+rVV10 in our DFT code (PAW, 480 eV, dipole correction) relaxed up to 6 Å on each side of the interface, and the same atoms of each slab alone, for up to three pairs of endings. The values are those of the pair with the highest work of separation less the cost of its two cuts, which is the potential's less what the bare slabs gain in DFT. A further search with PET-MAD and D3 then tried Ba₂BiSbO₆(01-12) with further neutral cuts. Its best pair of endings was relaxed in the same way, with its next if that was within 0.5 J/m², unless the potential put them over 1.5 J/m² behind the first search's best. They're ranked against single points of the first search's leading pair on that build, whose relaxed bare film they use where they share it. In that ranking the cuts' costs are from the bare slabs' DFT energies. Any lead of under 0.4 J/m² then counts as a tie, as does one against a further pair that rests on the cost of a slab whose two faces are unlike. Band edges are those of the unstrained bulk crystals in HSE06, plus any spin–orbit shift, lined up by the atoms' potentials in each slab's middle, and followed to the interface along any field there. The spin–orbit shifts of Ba₂BiSbO₆ are HSE06's own, on that build. They're how far the whole zone's edges move, against the mean potential, when the coupling is turned on.", "check_against_measurements": {"summary": "The valence offsets were compared with published measurements on 103 pairs, whatever face was measured, and the conduction offsets on 40, many of them derived from measured gaps. They were 0.91 and 0.93 eV off (root mean square). Half of the valence offsets were within 0.38 eV, but 19 missed by over 1 eV, and the worst by 3.9 eV. Sorted afterwards, those with a face that is said to be made neutral by a partly filled plane, or with a warning of a field, did no better than predicting no change, and those with a gap of over 6 eV were about 1.2 eV off. The work and the dipole are unchecked. About a fifth of the library was added after this comparison: most of its magnets, ordered alloys and semimetals, every crystal of over 24 atoms, and those with Pr, Nd or a noble gas.", "properties": {"valence offset": {"bar": "missed, with a mean error in a change of 0.92 eV, against a bar of 0.35 and 1.76 for predicting no change", "least_change_taken_as_resolved": "0.95 eV"}, "conduction offset": {"bar": "missed, with a mean error in a change of 0.70 eV, against a bar of 0.35 and 1.42 for predicting no change", "least_change_taken_as_resolved": "0.95 eV"}}}, "known_limit": "Our DFT code often warns that a k-mesh, which is shifted off Γ, lacks the crystal's symmetry. For 107 bulk crystals with that warning, the HSE06 gaps were within 0.1 eV of VASP's. Its effect on the slabs is untested.", "warnings": ["Nothing tests how far the two crystals would react in time, or whether this interface could be grown. Other faces, endings or oxygen contents can give very different values."], "caution": "Some of these results are doubtful; see the notes after them.", "substrate": {"formula": "Ba2BiSbO6", "space_group": "R-3", "lattice_lengths_A": [6.066, 6.066, 14.669], "face": "(01-12)", "cells_in_the_ending": 1, "outer_planes_before_relaxing": "BiSbO₂, O₂ at 0.4 Å, Ba₂O at 2.3 Å, O at 2.5 Å", "on_the_relaxed_bare_face": "each element's outermost atom lies at a depth of 0.0 Å for Bi, 0.1 Å for O, 0.3 Å for Sb and 2.1 Å for Ba", "hse06_gap_eV": 2.59, "r2scan_rvv10_gap_without_spin_orbit_coupling_eV": 2.34, "spin_orbit_coupling_included": true, "bare_ionisation_energy_eV": 5.4, "bare_electron_affinity_eV": 2.8}, "film": {"formula": "MgS", "space_group": "Fm-3m", "lattice_lengths_A": [5.18, 5.18, 5.18], "face": "(100)", "cells_in_the_ending": 1, "outer_planes_before_relaxing": "MgS, MgS at 2.6 Å", "on_the_relaxed_bare_face": "each element's outermost atom lies at a depth of 0.0 Å for S and 0.2 Å for Mg", "note": "The lattice lengths are the unstrained crystal's, and the bare levels the strained film's.", "hse06_gap_eV": 3.83, "r2scan_rvv10_gap_without_spin_orbit_coupling_eV": 3.47, "spin_orbit_coupling_included": false, "bare_ionisation_energy_eV": 5.94, "bare_electron_affinity_eV": 2.1}, "fit": "5 cells of MgS(100) on 2 of Ba₂BiSbO₆(01-12), with [01-3] along [2-201], in 73.0 Å² and 170 atoms; the film is strained by +4.7% and +3.9% in the plane and −2.1% along its normal", "values": {"valence_offset_eV": 0.05, "conduction_offset_eV": 1.29, "work_of_separation_J_per_m2": 0.94, "shortest_distance_across_A": 1.98, "interface_dipole_eV": 0.59, "alignment": "between types I and II, as the two valence edges are nearly level"}, "standard_errors": {"work_of_separation_J_per_m2": 0.08, "valence_offset_eV": 0.03, "conduction_offset_eV": 0.03, "interface_dipole_eV": 1.11, "shortest_distance_across_A": 0.01}, "definitions": {"valence_offset_eV": "The film's valence edge less the substrate's.", "conduction_offset_eV": "The film's conduction edge less the substrate's.", "work_of_separation_J_per_m2": "The energy to part the interface into two relaxed slabs, with the film still strained.", "shortest_distance_across_A": "The shortest distance between an atom of the substrate and one of the film.", "interface_dipole_eV": "How far joining raises the film's levels against the substrate's, from where a common vacuum level puts them.", "standard_errors": "Rough allowances for tied endings, a field in a slab, charge in r²SCAN's bands or a semimetal's gap on the k-mesh. They aren't statistical, and leave out the method's own error."}, "search": ["the learned potential PET-MAD, with D3's dispersion, relaxed 32 placings of 2 pairs of endings in its first search and 32 more in its further one, and has a work of separation of 0.96 J/m² for the reported placing", "Ba₂BiSbO₆ ends, before relaxing and in one cell of its face, in BiSbO₂, O₂ at 0.4 Å, Ba₂O at 2.3 Å, O at 2.5 Å", "MgS ends, before relaxing and in one cell of its face, in MgS, MgS at 2.6 Å"], "other_endings": ["in the same DFT with Ba₂BiSbO₆ ending in Ba₂O, O at 0.3 Å, BiSbO₂ at 2.2 Å, O₂ at 2.5 Å, which ranks 0.16 J/m² behind: valence offset −0.01 eV, conduction offset +1.23 eV, dipole +2.81 eV and work of separation 0.78 J/m², with a bare ionisation energy of 3.12 eV for Ba₂BiSbO₆ and Mg–O nearest across (its joined cell's furthest atom, of Mg, moved 1.10 Å; less sure, for a field in a slab)", "in the same functional, on the earlier build, with Ba₂BiSbO₆ ending in BaO, BiSbO₂ at 2.0 Å, O₂ at 2.3 Å (the cut goes through a plane of Ba₂O₂, and leaves it partly filled, with BaO), which ranks 0.40 J/m² behind: valence offset −0.22 eV, conduction offset +1.02 eV, dipole +1.80 eV and work of separation 0.71 J/m², with a bare ionisation energy of 3.91 eV for Ba₂BiSbO₆ and Mg–O nearest across (its joined cell's furthest atom, of Mg, moved 0.92 Å)", "in the same functional, on the earlier build, with Ba₂BiSbO₆ ending in BaO, BiSbO₂ at 2.0 Å, O₂ at 2.3 Å (the cut goes through a plane of Ba₂O₂, and leaves it partly filled, with BaO), in a second arrangement of those planes, which ranks 0.43 J/m² behind: valence offset −0.19 eV, conduction offset +1.05 eV, dipole +1.85 eV and work of separation 0.70 J/m², with a bare ionisation energy of 3.88 eV for Ba₂BiSbO₆ and Mg–O nearest across (its joined cell's furthest atom, of Mg, moved 0.92 Å)"], "bonding": "shortest distance across 1.98 Å (Mg–O, the film's atom first); contacts within 1.17 times their covalent radii and 0.7 Å of both atoms' shortest: Mg–O 5.5 per nm² at 1.98–2.08 Å, S–Sb 2.7 per nm² at 2.62–2.78 Å, S–Bi 1.4 per nm² at 2.72 Å, Mg–Bi 1.4 per nm² at 3.17 Å", "structure": {"cell_A": [[6.014, 6.066, 0.0], [-6.014, 6.066, 0.0], [0.0, 0.0, 50.4]], "symbols": "O Ba Ba O O O Bi Sb O O O Ba Ba O O O Bi Sb O O O Ba Ba O O O Bi Sb O O O Ba Ba O O O Bi Sb O O O Ba Ba O O O Bi Sb O O O Ba Ba O O O Bi Sb O O O Ba Ba O O O Bi Sb O O O Ba Ba O O O Bi Sb O O O Ba Ba O O O Bi Sb O O O Ba Ba O O O Bi Sb O O Mg S Mg S Mg S Mg S Mg S Mg S Mg S Mg S Mg S Mg S Mg S Mg S Mg S Mg S Mg S Mg S Mg S Mg S Mg S Mg S Mg S Mg S Mg S Mg S Mg S Mg S Mg S Mg S Mg S Mg S Mg S Mg S Mg S Mg S Mg S", "substrate_atoms": 100, "positions_from_the_learned_potential_A": [[-0.14, 6.38, 6.6], [-3.4, 6.19, 6.8], [-0.36, 9.02, 6.8], [-3.19, 8.84, 6.79], [3.89, 4.72, 8.56], [1.12, 4.18, 8.6], [-0.27, 6.07, 8.76], [2.77, 3.06, 8.77], [-1.57, 8.02, 8.95], [-4.36, 7.47, 8.97], [2.76, 3.32, 10.76], [-0.16, 9.12, 11.01], [-3.22, 6.06, 11.02], [-0.15, 11.84, 11.2], [1.1, 1.54, 12.93], [-1.7, 7.32, 12.96], [2.85, 3.03, 13.14], [-0.16, 6.07, 13.14], [1.39, 4.82, 13.33], [-1.41, 10.59, 13.36], [-0.15, 6.35, 15.12], [-3.13, 6.07, 15.27], [-0.14, 9.1, 15.29], [-3.11, 8.81, 15.44], [4.16, 4.57, 17.2], [1.36, 4.28, 17.23], [-0.1, 6.07, 17.42], [2.9, 3.03, 17.42], [-1.56, 7.85, 17.6], [-4.37, 7.56, 17.63], [2.91, 3.32, 19.39], [-0.07, 9.1, 19.54], [-3.09, 6.07, 19.56], [-0.06, 11.84, 19.71], [1.21, 1.54, 21.47], [-1.6, 7.32, 21.5], [2.9, 3.08, 21.68], [-0.04, 6.04, 21.66], [1.55, 4.83, 21.71], [-1.35, 10.65, 21.95], [0.14, 6.16, 23.64], [-3.06, 6.26, 23.68], [0.0, 9.0, 23.68], [2.56, 2.96, 24.03], [-1.59, 10.52, 25.5], [1.66, 4.06, 26.45], [-5.9, 5.98, 25.9], [-2.85, 8.99, 25.93], [-1.42, 7.73, 25.38], [-3.8, 7.24, 26.32], [-0.14, 0.31, 6.6], [2.61, 6.19, 6.8], [-0.36, 2.96, 6.8], [2.83, 8.84, 6.79], [-2.13, 4.72, 8.56], [1.12, 10.24, 8.6], [5.74, 6.07, 8.76], [2.77, 9.12, 8.77], [-1.57, 1.96, 8.95], [1.66, 7.47, 8.97], [-3.25, 3.32, 10.76], [-0.16, 3.05, 11.01], [2.79, 6.06, 11.02], [-0.15, 5.77, 11.2], [1.1, 7.6, 12.93], [4.31, 7.32, 12.96], [2.85, 9.1, 13.14], [5.86, 6.07, 13.14], [-4.62, 4.82, 13.33], [-1.41, 4.53, 13.36], [-0.15, 0.29, 15.12], [2.89, 6.07, 15.27], [-0.14, 3.03, 15.29], [2.9, 8.81, 15.44], [-1.85, 4.57, 17.2], [1.36, 10.35, 17.23], [5.91, 6.07, 17.42], [2.9, 9.1, 17.42], [-1.56, 1.78, 17.6], [1.65, 7.56, 17.63], [-3.11, 3.32, 19.39], [-0.07, 3.03, 19.54], [2.92, 6.07, 19.56], [-0.06, 5.78, 19.71], [1.21, 7.6, 21.47], [4.42, 7.32, 21.5], [2.96, 9.09, 21.71], [5.95, 6.08, 21.69], [-4.56, 4.82, 21.86], [-1.27, 4.49, 21.87], [-0.1, 0.44, 23.77], [2.96, 5.96, 23.86], [-0.15, 3.12, 23.98], [2.93, 8.61, 24.01], [-1.89, 4.69, 25.35], [1.45, 10.62, 25.11], [-0.22, 6.04, 25.93], [2.76, 9.32, 25.85], [-1.74, 2.29, 26.53], [1.31, 8.03, 26.3], [-3.12, 6.54, 43.63], [-1.92, 8.96, 43.8], [-1.92, 8.97, 41.24], [1.69, 4.11, 41.17], [-0.72, 11.39, 38.66], [-1.92, 8.96, 38.66], [-1.92, 8.96, 36.13], [0.49, 7.75, 36.13], [-0.72, 11.39, 33.59], [-1.92, 8.96, 33.59], [-1.95, 8.91, 31.06], [-0.66, 11.25, 31.15], [5.04, 5.38, 28.83], [-1.86, 9.0, 28.35], [-0.71, 11.4, 43.63], [0.49, 1.68, 43.8], [0.48, 1.69, 41.24], [-1.92, 2.89, 41.17], [1.69, 4.11, 38.66], [0.49, 1.68, 38.66], [0.49, 1.68, 36.13], [-3.12, 6.54, 36.13], [1.69, 4.11, 33.59], [0.49, 1.68, 33.59], [0.53, 1.7, 31.12], [1.67, 4.08, 31.04], [1.57, 4.26, 28.43], [0.43, 1.51, 28.72], [-1.91, 2.9, 43.63], [-0.71, 5.32, 43.8], [-0.72, 5.33, 41.24], [-3.12, 6.53, 41.17], [0.49, 7.75, 38.66], [-0.72, 5.32, 38.66], [-0.72, 5.32, 36.13], [1.69, 4.11, 36.13], [0.49, 7.75, 33.59], [-0.72, 5.32, 33.59], [-0.75, 5.37, 31.04], [0.48, 7.82, 30.98], [0.83, 7.98, 28.3], [-0.76, 5.43, 28.51], [0.49, 7.76, 43.63], [1.69, 10.17, 43.8], [1.69, 10.18, 41.24], [-0.71, 11.39, 41.17], [-3.12, 6.54, 38.66], [1.69, 10.18, 38.66], [1.69, 10.18, 36.13], [-1.92, 2.9, 36.13], [-3.12, 6.54, 33.59], [1.69, 10.18, 33.59], [1.76, 10.19, 31.05], [-3.1, 6.54, 31.02], [-3.29, 6.68, 28.26], [-4.15, 4.25, 28.27], [1.69, 4.12, 43.63], [2.9, 6.53, 43.8], [2.89, 6.54, 41.24], [0.49, 7.75, 41.17], [-1.92, 2.9, 38.66], [2.89, 6.54, 38.66], [2.89, 6.54, 36.13], [-0.72, 11.39, 36.13], [-1.92, 2.9, 33.59], [2.89, 6.54, 33.59], [2.77, 6.55, 31.09], [-1.94, 2.94, 31.04], [-1.73, 2.62, 28.48], [2.88, 6.47, 28.66]], "relaxed_positions_A": [[-0.14, 6.38, 6.6], [-3.4, 6.19, 6.8], [-0.36, 9.02, 6.8], [-3.19, 8.84, 6.79], [3.89, 4.72, 8.56], [1.12, 4.18, 8.6], [-0.27, 6.07, 8.76], [2.77, 3.06, 8.77], [-1.57, 8.02, 8.95], [-4.36, 7.47, 8.97], [2.76, 3.32, 10.76], [-0.16, 9.12, 11.01], [-3.22, 6.06, 11.02], [-0.15, 11.84, 11.2], [1.1, 1.54, 12.93], [-1.7, 7.32, 12.96], [2.85, 3.03, 13.14], [-0.16, 6.07, 13.14], [1.39, 4.82, 13.33], [-1.41, 10.59, 13.36], [-0.15, 6.35, 15.12], [-3.13, 6.07, 15.27], [-0.14, 9.1, 15.29], [-3.11, 8.81, 15.44], [4.16, 4.57, 17.2], [1.36, 4.28, 17.23], [-0.1, 6.07, 17.42], [2.9, 3.03, 17.42], [-1.56, 7.85, 17.6], [-4.37, 7.56, 17.63], [2.91, 3.32, 19.39], [-0.07, 9.1, 19.54], [-3.09, 6.07, 19.56], [-0.06, 11.84, 19.71], [1.21, 1.54, 21.47], [-1.6, 7.32, 21.5], [2.9, 3.08, 21.68], [-0.04, 6.04, 21.66], [1.54, 4.81, 21.71], [-1.36, 10.66, 21.94], [0.12, 6.16, 23.63], [-3.07, 6.25, 23.67], [-0.0, 9.0, 23.66], [2.56, 2.95, 24.03], [-1.58, 10.5, 25.46], [1.69, 4.06, 26.45], [-5.93, 5.93, 25.88], [-2.84, 8.98, 25.92], [-1.41, 7.72, 25.37], [-3.79, 7.24, 26.31], [-0.14, 0.31, 6.6], [2.61, 6.19, 6.8], [-0.36, 2.96, 6.8], [2.83, 8.84, 6.79], [-2.13, 4.72, 8.56], [1.12, 10.24, 8.6], [5.74, 6.07, 8.76], [2.77, 9.12, 8.77], [-1.57, 1.96, 8.95], [1.66, 7.47, 8.97], [-3.25, 3.32, 10.76], [-0.16, 3.05, 11.01], [2.79, 6.06, 11.02], [-0.15, 5.77, 11.2], [1.1, 7.6, 12.93], [4.31, 7.32, 12.96], [2.85, 9.1, 13.14], [5.86, 6.07, 13.14], [-4.62, 4.82, 13.33], [-1.41, 4.53, 13.36], [-0.15, 0.29, 15.12], [2.89, 6.07, 15.27], [-0.14, 3.03, 15.29], [2.9, 8.81, 15.44], [-1.85, 4.57, 17.2], [1.36, 10.35, 17.23], [5.91, 6.07, 17.42], [2.9, 9.1, 17.42], [-1.56, 1.78, 17.6], [1.65, 7.56, 17.63], [-3.11, 3.32, 19.39], [-0.07, 3.03, 19.54], [2.92, 6.07, 19.56], [-0.06, 5.78, 19.71], [1.21, 7.6, 21.47], [4.42, 7.32, 21.5], [2.97, 9.08, 21.7], [5.95, 6.08, 21.69], [-4.57, 4.82, 21.86], [-1.29, 4.49, 21.86], [-0.1, 0.43, 23.78], [2.95, 5.96, 23.86], [-0.14, 3.11, 23.98], [2.94, 8.61, 24.0], [-1.9, 4.7, 25.35], [1.45, 10.62, 25.09], [-0.23, 6.03, 25.91], [2.76, 9.32, 25.83], [-1.75, 2.31, 26.53], [1.31, 8.04, 26.28], [-3.11, 6.55, 43.65], [-1.91, 8.97, 43.82], [-1.91, 8.97, 41.26], [1.7, 4.12, 41.19], [-0.71, 11.4, 38.68], [-1.91, 8.97, 38.68], [-1.91, 8.97, 36.14], [0.49, 7.76, 36.14], [-0.71, 11.4, 33.61], [-1.91, 8.97, 33.61], [-1.94, 8.91, 31.07], [-0.66, 11.25, 31.16], [5.08, 5.42, 28.84], [-1.83, 9.02, 28.34], [-0.7, 11.4, 43.65], [0.5, 1.69, 43.82], [0.49, 1.7, 41.26], [-1.91, 2.9, 41.19], [1.7, 4.12, 38.68], [0.49, 1.69, 38.68], [0.49, 1.69, 36.14], [-3.11, 6.54, 36.14], [1.7, 4.12, 33.61], [0.49, 1.69, 33.61], [0.54, 1.72, 31.13], [1.68, 4.1, 31.04], [1.57, 4.25, 28.43], [0.45, 1.56, 28.73], [-1.91, 2.91, 43.65], [-0.71, 5.33, 43.82], [-0.71, 5.34, 41.26], [-3.11, 6.54, 41.19], [0.49, 7.76, 38.68], [-0.71, 5.33, 38.68], [-0.71, 5.33, 36.14], [1.7, 4.12, 36.14], [0.49, 7.76, 33.61], [-0.71, 5.33, 33.61], [-0.74, 5.38, 31.05], [0.48, 7.83, 30.98], [0.83, 7.99, 28.29], [-0.76, 5.43, 28.51], [0.5, 7.77, 43.65], [1.7, 10.18, 43.82], [1.69, 10.19, 41.26], [-0.71, 11.39, 41.19], [-3.11, 6.54, 38.68], [1.7, 10.18, 38.68], [1.7, 10.18, 36.14], [-1.91, 2.91, 36.14], [-3.11, 6.54, 33.61], [1.7, 10.18, 33.61], [1.77, 10.2, 31.06], [-3.09, 6.55, 31.04], [-3.28, 6.68, 28.25], [-4.16, 4.26, 28.26], [1.7, 4.13, 43.65], [2.9, 6.54, 43.82], [2.9, 6.55, 41.26], [0.5, 7.76, 41.19], [-1.91, 2.91, 38.68], [2.9, 6.54, 38.68], [2.9, 6.54, 36.14], [-0.71, 11.4, 36.14], [-1.91, 2.91, 33.61], [2.9, 6.54, 33.61], [2.79, 6.56, 31.09], [-1.94, 2.95, 31.05], [-1.71, 2.66, 28.48], [2.89, 6.48, 28.65]], "largest_force_eV_per_A": 0.064}, "notes_on_the_results": {"warnings": ["The slab of Ba₂BiSbO₆ carries a field, by which its levels are put 0.15 eV lower at the interface than in its middle. The values are less sure for that.", "Another arrangement ties with the reported one, so its values could have come first.", "The comparison with measurements was made on an earlier build than this pair's runs, and wasn't repeated on theirs.", "The comparison with measurements had no search of the whole zone, and took every spin–orbit shift from r²SCAN, so it doesn't test how the edges of Ba₂BiSbO₆ are found here."]}, "run_times": ["structure search with the learned potential PET-MAD and D3 (170 atoms): 382 s on 16 vCPUs (AMD EPYC).", "r²SCAN+rVV10 potentials and edges of a bulk crystal in our DFT code, 2 runs (2 to 10 atoms): 3 to 5 s each on 16 vCPUs (AMD EPYC).", "HSE06 band edges of a bulk crystal in our DFT code, 2 runs (2 to 10 atoms): 4 to 11 s each on 16 vCPUs (AMD EPYC, Intel Xeon).", "r²SCAN+rVV10 relaxation of a slab in our DFT code, 5 runs (70 to 170 atoms): 39 to 230 s each on 16 vCPUs (AMD EPYC).", "r²SCAN+rVV10 single point of a slab in our DFT code, 5 runs (70 to 170 atoms): 36 to 408 s each on 16 vCPUs (AMD EPYC).", "structure search with the learned potential PET-MAD and D3 (170 atoms): 303 s on 16 vCPUs (Intel Xeon).", "r²SCAN+rVV10 single point of a slab in our DFT code, 6 runs (100 to 170 atoms): 177 to 432 s each on 16 vCPUs (AMD EPYC, Intel Xeon).", "r²SCAN+rVV10 single point of a slab in our DFT code (70 atoms): 120 s on 8 vCPUs (Intel Xeon).", "potentials and band edges of a bulk crystal in our DFT code, in r²SCAN+rVV10, 2 runs (2 to 10 atoms): 5 to 11 s each on 16 vCPUs (AMD EPYC, Intel Xeon).", "r²SCAN+rVV10 relaxation of a slab in our DFT code, 4 runs (100 to 170 atoms): 57 to 311 s each on 16 vCPUs (AMD EPYC, Intel Xeon).", "energies of bare slabs, with their faces cut and relaxed, in the learned potential PET-MAD with D3, 2 runs (100 atoms): 30 to 37 s each on 4 vCPUs (AMD EPYC).", "HSE06 band edges of Ba₂BiSbO₆, at listed points and over the zone, in our DFT code (10 atoms): 13 s on 16 vCPUs (AMD EPYC).", "HSE06 band edges of Ba₂BiSbO₆ over the zone, without and with spin–orbit coupling, each started from r²SCAN, in our DFT code (10 atoms): 150 s on 16 vCPUs (Intel Xeon).", "HSE06 band edges of MgS, at listed points and over the zone, in our DFT code (2 atoms): 9 s on 16 vCPUs (AMD EPYC)."]}